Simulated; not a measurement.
{"material": "P6₃/mmc Ru(10-10) on Fmmm Cs₂P₃(111)", "family": "metals on semiconductors and insulators", "design": {"substrate": "Cs2P3", "film": "Ru", "fit": 1}, "method": "One abrupt interface between two stoichiometric slabs in vacuum, at 0 K, with the film strained to the substrate. Indices are on the axes of each space group's standard setting. Each crystal was relaxed beforehand in r²SCAN+rVV10 in VASP. The learned potential PET-MAD ranked its faces and endings, and with D3 chose the arrangement, and but for magnetic metals and some other magnets set the film's thinning and inner displacements and each slab's far face, which DFT holds as they are. r²SCAN+rVV10 in our DFT code (PAW, 480 eV, dipole correction) relaxed up to 6 Å on each side of the interface, and the same atoms of each slab alone, for up to three pairs of endings. The values are those of the pair with the highest work of separation less the cost of its two cuts, which is the potential's less what the bare slabs gain in DFT. Band edges are those of the unstrained bulk crystals in HSE06, plus any spin–orbit shift from r²SCAN in VASP, lined up by the atoms' potentials in each slab's middle, and followed to the interface along any field there.", "check_against_measurements": {"summary": "The barriers were compared with published measurements on 249 pairs, whatever face was measured and with a pair's two barriers related by its measured gap, and were 0.45 eV off for electrons and 0.53 for holes (root mean square), with the largest misses on wide gaps. Their differences between two substrates under one metal beat predicting none, though for electrons only narrowly without the gaps of over 5 eV, but those between two metals on one substrate didn't: they were 0.44 eV off against 0.38, though 70% of those measured at 0.2 eV or more had the right sign. The works were compared with those of 62 pairs, mostly from liquid drops on ceramics or glass and then raised by 28% (the median by which the solid metals' calculated surface energies exceed their liquids' measured surface tensions), and were 0.76 J/m² too high on average, most of all on nitrides, SiC and diamond, and their differences were worse than predicting none (1.04 against 0.54 J/m²). The dipole is unchecked. Where two metals' barriers were calculated to differ by 0.65 eV or more, the measured difference was typically a third of that, so a ranking of metals is the calculation's, and may not hold in real contacts. The 25 electron barriers that were calculated at 0.6 eV or less, with 1.5 eV or more for holes, were 0.5 eV too low on average. About a fifth of the library was added after this comparison: most of its magnets, ordered alloys and semimetals, every crystal of over 24 atoms, and those with Pr, Nd or a noble gas. Eleven electron barriers with those metals, seven of them Cr's, were then 0.77 eV off, or 0.43 without Cr on BN, which was 2.2 eV too low. Three more were stopped unfinished.", "properties": {"electron barrier": {"bar": "missed, with an error in a change of substrate of 0.63 eV, against a bar of 0.40 and 1.31 for predicting no change", "least_change_taken_as_resolved": "0.65 eV"}, "hole barrier": {"bar": "missed, with an error in a change of substrate of 0.80 eV, against a bar of 0.40 and 1.71 for predicting no change", "least_change_taken_as_resolved": "0.8 eV"}}, "failed": {"a barrier's change between two metals on one substrate": "an error of 0.44 eV, against a bar of 0.40 and 0.38 for predicting no change", "work of separation": "an error in a change of 1.04 J/m², against a bar of 0.45 and 0.54 for predicting no change"}}, "known_limit": "Against measurements of liquid metals on crystals with a gap, this method's works of separation did worse than predicting no change. They are those of ideal, clean faces, and can be many times the measured ones, above all on diamond, SiC and nitrides. Our DFT code often warns that a k-mesh, which is shifted off Γ, lacks the crystal's symmetry. For 107 bulk crystals with that warning, the HSE06 gaps were within 0.1 eV of VASP's. Its effect on the slabs is untested.", "warnings": ["Nothing tests how far the two crystals would react in time, or whether this interface could be grown. Other faces, endings or oxygen contents can give very different values."], "substrate": {"formula": "Cs2P3", "space_group": "Fmmm", "lattice_lengths_A": [9.42, 9.976, 14.971], "face": "(111)", "cells_in_the_ending": 1, "outer_planes_before_relaxing": "Cs₂P, P₂ at 1.0 Å, P₂ at 2.6 Å", "on_the_relaxed_bare_face": "each element's outermost atom lies at a depth of 0.0 Å for Cs and 0.1 Å for P", "hse06_gap_eV": 1.39, "r2scan_rvv10_gap_without_spin_orbit_coupling_eV": 1.02, "spin_orbit_coupling_included": true, "bare_ionisation_energy_eV": 2.69, "bare_electron_affinity_eV": 1.3}, "film": {"formula": "Ru", "space_group": "P6_3/mmc", "lattice_lengths_A": [2.699, 2.699, 4.267], "face": "(10-10)", "cells_in_the_ending": 1, "outer_planes_before_relaxing": "Ru, Ru at 0.8 Å, Ru at 2.3 Å", "note": "The lattice lengths are the unstrained crystal's, and the bare levels the strained film's.", "bare_work_function_eV": 4.9}, "fit": "5 cells of Ru(10-10) on 1 of Cs₂P₃(111), with [2-423] along [1-10], in 56.5 Å² and 90 atoms; the film is strained by −0.2% and −1.8% in the plane and +0.8% along its normal", "values": {"electron_barrier_eV": 0.53, "hole_barrier_eV": 0.86, "work_of_separation_J_per_m2": 1.66, "shortest_distance_across_A": 2.3, "interface_dipole_eV": 3.07}, "standard_errors": {}, "definitions": {"electron_barrier_eV": "The substrate's conduction edge less the Fermi level.", "hole_barrier_eV": "The Fermi level less the substrate's valence edge.", "work_of_separation_J_per_m2": "The energy to part the interface into two relaxed slabs, with the film still strained.", "shortest_distance_across_A": "The shortest distance between an atom of the substrate and one of the film.", "interface_dipole_eV": "How far joining raises the film's levels against the substrate's, from where a common vacuum level puts them."}, "search": ["the learned potential PET-MAD, with D3's dispersion, relaxed 32 placings, and has a work of separation of 1.88 J/m² for this one", "Cs₂P₃ ends, before relaxing and in one cell of its face, in Cs₂P, P₂ at 1.0 Å, P₂ at 2.6 Å", "Ru ends, before relaxing and in one cell of its face, in Ru, Ru at 0.8 Å, Ru at 2.3 Å"], "other_endings": [], "bonding": "shortest distance across 2.30 Å (Ru–P, the film's atom first); contacts within 1.17 times their covalent radii and 0.7 Å of both atoms' shortest: Ru–P 12.4 per nm² at 2.30–2.82 Å, Ru–Cs 10.6 per nm² at 3.38–3.92 Å", "structure": {"cell_A": [[6.86, 0.0, 0.0], [3.234, 8.232, 0.0], [0.0, 0.0, 48.0]], "symbols": "Cs P Cs P P P P Cs P Cs Cs P Cs P P P P Cs P Cs Cs P Cs P P P P Cs P Cs Cs P Cs P P P P Cs P Cs Ru Ru Ru Ru Ru Ru Ru Ru Ru Ru Ru Ru Ru Ru Ru Ru Ru Ru Ru Ru Ru Ru Ru Ru Ru Ru Ru Ru Ru Ru Ru Ru Ru Ru Ru Ru Ru Ru Ru Ru Ru Ru Ru Ru Ru Ru Ru Ru Ru Ru", "substrate_atoms": 40, "positions_from_the_learned_potential_A": [[3.48, 2.45, 6.98], [6.86, 1.28, 7.13], [5.48, 6.58, 7.37], [8.86, 7.98, 7.97], [6.84, 3.25, 7.96], [4.33, 0.21, 9.61], [5.6, 3.7, 9.66], [2.17, 5.14, 10.38], [4.32, 2.18, 10.48], [0.84, 0.96, 10.63], [7.22, 7.94, 13.24], [3.72, 6.71, 13.36], [5.88, 3.72, 13.47], [2.45, 5.16, 14.13], [0.49, 0.43, 14.25], [8.04, 5.59, 15.81], [6.07, 0.85, 15.93], [2.64, 2.3, 16.59], [8.04, 7.54, 16.7], [4.54, 6.3, 16.83], [7.61, 5.09, 19.47], [4.11, 3.86, 19.59], [6.27, 0.87, 19.7], [2.84, 2.31, 20.36], [4.11, 5.81, 20.48], [1.57, 2.74, 22.04], [2.84, 6.24, 22.16], [6.27, 7.68, 22.82], [8.43, 4.69, 22.93], [4.93, 3.45, 23.05], [1.08, 2.09, 25.65], [4.44, 1.25, 25.86], [3.26, 6.25, 25.74], [6.55, 7.72, 26.45], [4.18, 3.1, 27.01], [5.58, 7.69, 28.41], [3.88, 2.98, 29.26], [7.18, 4.55, 28.37], [2.25, 1.4, 29.46], [5.86, 0.02, 28.58], [7.8, 3.69, 41.02], [0.66, 1.22, 40.34], [1.99, 2.87, 38.81], [1.71, 0.4, 38.03], [7.8, 3.69, 36.45], [0.66, 1.22, 35.66], [2.0, 2.87, 34.1], [1.72, 0.39, 33.31], [7.8, 3.71, 31.82], [0.63, 1.25, 31.08], [3.61, 6.98, 41.02], [3.32, 4.52, 40.34], [4.66, 6.16, 38.81], [4.37, 3.69, 38.03], [3.61, 6.99, 36.45], [3.33, 4.51, 35.67], [4.65, 6.16, 34.1], [4.36, 3.69, 33.3], [3.62, 6.97, 31.8], [3.31, 4.54, 30.93], [3.04, 2.04, 41.02], [5.99, 7.81, 40.34], [4.09, 1.22, 38.81], [7.04, 6.99, 38.03], [3.04, 2.05, 36.45], [5.99, 7.81, 35.67], [4.08, 1.23, 34.11], [7.02, 6.99, 33.33], [3.05, 2.03, 31.8], [6.05, 7.77, 30.85], [5.71, 5.34, 41.02], [5.42, 2.87, 40.34], [6.76, 4.52, 38.81], [6.47, 2.05, 38.03], [5.7, 5.34, 36.45], [5.41, 2.88, 35.66], [6.75, 4.52, 34.09], [6.47, 2.05, 33.36], [5.71, 5.35, 31.78], [5.44, 2.87, 31.02], [5.14, 0.4, 41.02], [8.09, 6.16, 40.34], [9.42, 7.81, 38.81], [2.28, 5.34, 38.03], [5.14, 0.4, 36.45], [8.08, 6.16, 35.67], [9.42, 7.81, 34.09], [2.28, 5.34, 33.35], [5.14, 0.4, 31.84], [8.1, 6.16, 31.13]], "relaxed_positions_A": [[3.48, 2.45, 6.98], [6.86, 1.28, 7.13], [5.48, 6.58, 7.37], [8.86, 7.98, 7.97], [6.84, 3.25, 7.96], [4.33, 0.21, 9.61], [5.6, 3.7, 9.66], [2.17, 5.14, 10.38], [4.32, 2.18, 10.48], [0.84, 0.96, 10.63], [7.22, 7.94, 13.24], [3.72, 6.71, 13.36], [5.88, 3.72, 13.47], [2.45, 5.16, 14.13], [0.49, 0.43, 14.25], [8.04, 5.59, 15.81], [6.07, 0.85, 15.93], [2.64, 2.3, 16.59], [8.04, 7.54, 16.7], [4.54, 6.3, 16.83], [7.61, 5.09, 19.47], [4.11, 3.86, 19.59], [6.27, 0.87, 19.7], [2.84, 2.31, 20.36], [4.11, 5.81, 20.48], [1.57, 2.74, 22.04], [2.84, 6.24, 22.16], [6.27, 7.68, 22.82], [8.43, 4.69, 22.93], [4.93, 3.45, 23.05], [1.06, 2.12, 25.59], [4.42, 1.27, 25.85], [3.2, 6.24, 25.74], [6.46, 7.76, 26.43], [4.15, 3.12, 27.0], [5.63, 7.69, 28.47], [3.86, 2.99, 29.27], [7.23, 4.56, 28.28], [2.24, 1.42, 29.45], [5.88, 0.08, 28.51], [7.8, 3.68, 41.04], [0.66, 1.21, 40.35], [1.99, 2.86, 38.83], [1.7, 0.39, 38.04], [7.8, 3.68, 36.46], [0.66, 1.21, 35.68], [2.0, 2.86, 34.09], [1.71, 0.39, 33.33], [7.78, 3.69, 31.82], [0.62, 1.22, 31.07], [3.61, 6.97, 41.04], [3.32, 4.51, 40.35], [4.66, 6.15, 38.83], [4.37, 3.68, 38.04], [3.6, 6.98, 36.46], [3.33, 4.5, 35.68], [4.66, 6.16, 34.11], [4.37, 3.67, 33.32], [3.62, 6.96, 31.81], [3.34, 4.54, 30.97], [3.04, 2.03, 41.04], [5.99, 7.8, 40.35], [4.09, 1.21, 38.83], [7.04, 6.97, 38.04], [3.04, 2.04, 36.46], [5.99, 7.8, 35.69], [4.08, 1.21, 34.11], [7.03, 6.97, 33.34], [3.04, 2.01, 31.78], [6.02, 7.75, 30.87], [5.7, 5.33, 41.04], [5.42, 2.86, 40.35], [6.75, 4.5, 38.83], [6.47, 2.04, 38.04], [5.7, 5.33, 36.46], [5.42, 2.86, 35.69], [6.75, 4.5, 34.1], [6.46, 2.04, 33.37], [5.7, 5.33, 31.8], [5.42, 2.86, 31.01], [5.14, 0.39, 41.04], [8.08, 6.15, 40.35], [9.42, 7.8, 38.83], [2.27, 5.33, 38.04], [5.13, 0.39, 36.46], [8.09, 6.16, 35.68], [9.42, 7.8, 34.1], [2.27, 5.33, 33.33], [5.13, 0.39, 31.84], [8.1, 6.15, 31.12]], "largest_force_eV_per_A": 0.054}, "run_times": ["structure search with the learned potential PET-MAD and D3 (90 atoms): 118 s on 16 vCPUs (AMD EPYC).", "r²SCAN+rVV10 potentials and edges of a bulk crystal in our DFT code (10 atoms): 7 s on 16 vCPUs (AMD EPYC).", "HSE06 band edges of a bulk crystal in our DFT code (10 atoms): 12 s on 16 vCPUs (Intel Xeon).", "r²SCAN+rVV10 relaxation of a slab in our DFT code, 3 runs (40 to 90 atoms): 33 to 215 s each on 16 vCPUs (Intel Xeon).", "r²SCAN+rVV10 single point of a slab in our DFT code, 3 runs (40 to 90 atoms): 40 to 181 s each on 16 vCPUs (Intel Xeon)."]}